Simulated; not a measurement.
{"series": "B at the Σ7 (321)[-111] symmetric tilt boundary of fcc metals", "what_changes": "the host", "about": "These values are gathered from the members' own records, and the series may have further members that aren't given here. A pair of members is compared in the methods that have both. The methods disagree on it if two put it in opposite orders, each by more than any stated margin, and it's otherwise too close to tell if one is within that margin. Signs are counted likewise. A percentage is null where the mean size is within the margin. Agreement between methods doesn't show that they're right.", "quantities": [{"quantity": "segregation energy, in eV: the guest's lowest form at the boundary less its lowest in the bulk, so negative where it's bound", "methods_and_checks": ["r²SCAN relaxations, from a learned potential's search, with the other methods as single points on those structures, scaled to their own lattices. They're at 0 K, with one guest in a small periodic cell. In our tests on 14 cases in metals, twice the area moved the lowest segregation energy by 0.04 eV on average (6% of the mean size, and at most 0.20 eV), and the change in the work of separation by 0.05 eV on average (5% of the mean size, and at most 0.39 eV). Harder searches on other potentials found a form over 0.05 eV lower, in the bulk or at the boundary, in none of 40 random cases, and on the faces in 1 of 40. This sort missed its lab check, of segregation energies in metals. Differences between guests' enthalpies in one metal were off by 0.43 eV, or 139% of their measured size. The median of three of our higher-energy boundaries stood for a polycrystal. Ours is the lowest site's energy at 0 K, while a measurement is made hot, and averages over many sites."], "members": [{"member": "Rh", "r²SCAN": -1.07, "PBEsol": -1.3, "RPBE": -0.93}, {"member": "Ir", "r²SCAN": -1.63, "PBEsol": -1.86, "RPBE": -1.49}], "agreement": {"margin": 0.05, "all methods": {"on_each_member's_sign": {"agree": 2, "disagree": 0}, "on_each_pair's_order": {"agree": 1, "disagree": 0}}, "PBEsol against r²SCAN": {"on_each_member's_sign": {"agree": 2, "disagree": 0}, "on_each_pair's_order": {"agree": 1, "disagree": 0}, "mean_difference": -0.23, "mean_absolute_difference_as_percent_of_the_mean_size": 17.0, "mean_absolute_difference_in_changes_between_members_as_percent_of_their_mean_size": 0.0}, "RPBE against r²SCAN": {"on_each_member's_sign": {"agree": 2, "disagree": 0}, "on_each_pair's_order": {"agree": 1, "disagree": 0}, "mean_difference": 0.14, "mean_absolute_difference_as_percent_of_the_mean_size": 10.4, "mean_absolute_difference_in_changes_between_members_as_percent_of_their_mean_size": 0.0}}}, {"quantity": "change in the ideal work of separation, in eV for each guest, when the boundary is parted into two free faces, with the guest in its lowest form on or just under either face", "methods_and_checks": ["r²SCAN relaxations, from a learned potential's search, with the other methods as single points on those structures, scaled to their own lattices. They're at 0 K, with one guest in a small periodic cell. In our tests on 14 cases in metals, twice the area moved the lowest segregation energy by 0.04 eV on average (6% of the mean size, and at most 0.20 eV), and the change in the work of separation by 0.05 eV on average (5% of the mean size, and at most 0.39 eV). Harder searches on other potentials found a form over 0.05 eV lower, in the bulk or at the boundary, in none of 40 random cases, and on the faces in 1 of 40. This sort passed its lab check, of the sign of a guest's effect on cohesion in metals. Most of those measurements are loose, and the size of the change is unchecked."], "members": [{"member": "Rh", "note": "In r²SCAN, on the faces, the cell without the guest is magnetic, which may be an artefact.", "r²SCAN": 0.13, "PBEsol": 0.28, "RPBE": 0.17}, {"member": "Ir", "r²SCAN": -0.24, "PBEsol": -0.01, "RPBE": -0.11}], "agreement": {"margin": 0.05, "all methods": {"on_each_member's_sign": {"agree": 1, "disagree": 0, "too_close_to_tell": 1}, "on_each_pair's_order": {"agree": 1, "disagree": 0}}, "PBEsol against r²SCAN": {"on_each_member's_sign": {"agree": 1, "disagree": 0, "too_close_to_tell": 1}, "on_each_pair's_order": {"agree": 1, "disagree": 0}, "mean_difference": 0.19, "mean_absolute_difference_as_percent_of_the_mean_size": 102.7, "mean_absolute_difference_in_changes_between_members_as_percent_of_their_mean_size": 21.6}, "RPBE against r²SCAN": {"on_each_member's_sign": {"agree": 2, "disagree": 0}, "on_each_pair's_order": {"agree": 1, "disagree": 0}, "mean_difference": 0.085, "mean_absolute_difference_as_percent_of_the_mean_size": 45.9, "mean_absolute_difference_in_changes_between_members_as_percent_of_their_mean_size": 24.3}}}]}